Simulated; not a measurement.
{"material": "P4₂/mnm TaO₂(100) on F-43m GaN(110)", "family": "metals on semiconductors and insulators", "design": {"substrate": "GaN F-43m", "film": "TaO2", "fit": 1}, "method": "One abrupt interface between two stoichiometric slabs in vacuum, at 0 K, with the film strained to the substrate. Indices are on the axes of each space group's standard setting. Each crystal was relaxed beforehand in r²SCAN+rVV10 in VASP. The learned potential PET-MAD ranked its faces and endings, and with D3 chose the arrangement, and but for magnetic metals and some other magnets set the film's thinning and inner displacements and each slab's far face, which DFT holds as they are. r²SCAN+rVV10 in our DFT code (PAW, 480 eV, dipole correction) relaxed up to 6 Å on each side of the interface, and the same atoms of each slab alone, for up to three pairs of endings. The values are those of the pair with the highest work of separation less the cost of its two cuts, which is the potential's less what the bare slabs gain in DFT. Band edges are those of the unstrained bulk crystals in HSE06, plus any spin–orbit shift from r²SCAN in VASP, lined up by the atoms' potentials in each slab's middle, and followed to the interface along any field there.", "check_against_measurements": {"summary": "The barriers were compared with published measurements on 249 pairs, whatever face was measured and with a pair's two barriers related by its measured gap, and were 0.45 eV off for electrons and 0.53 for holes (root mean square), with the largest misses on wide gaps. Their differences between two substrates under one metal beat predicting none, though for electrons only narrowly without the gaps of over 5 eV, but those between two metals on one substrate didn't: they were 0.44 eV off against 0.38, though 70% of those measured at 0.2 eV or more had the right sign. The works were compared with those of 62 pairs, mostly from liquid drops on ceramics or glass and then raised by 28% (the median by which the solid metals' calculated surface energies exceed their liquids' measured surface tensions), and were 0.76 J/m² too high on average, most of all on nitrides, SiC and diamond, and their differences were worse than predicting none (1.04 against 0.54 J/m²). The dipole is unchecked. Where two metals' barriers were calculated to differ by 0.65 eV or more, the measured difference was typically a third of that, so a ranking of metals is the calculation's, and may not hold in real contacts. The 25 electron barriers that were calculated at 0.6 eV or less, with 1.5 eV or more for holes, were 0.5 eV too low on average. About a fifth of the library was added after this comparison: most of its magnets, ordered alloys and semimetals, every crystal of over 24 atoms, and those with Pr, Nd or a noble gas. Eleven electron barriers with those metals, seven of them Cr's, were then 0.77 eV off, or 0.43 without Cr on BN, which was 2.2 eV too low. Three more were stopped unfinished.", "properties": {"electron barrier": {"bar": "missed, with an error in a change of substrate of 0.63 eV, against a bar of 0.40 and 1.31 for predicting no change", "least_change_taken_as_resolved": "0.65 eV"}, "hole barrier": {"bar": "missed, with an error in a change of substrate of 0.80 eV, against a bar of 0.40 and 1.71 for predicting no change", "least_change_taken_as_resolved": "0.8 eV"}}, "failed": {"a barrier's change between two metals on one substrate": "an error of 0.44 eV, against a bar of 0.40 and 0.38 for predicting no change", "work of separation": "an error in a change of 1.04 J/m², against a bar of 0.45 and 0.54 for predicting no change"}}, "known_limit": "Against measurements of liquid metals on crystals with a gap, this method's works of separation did worse than predicting no change. They are those of ideal, clean faces, and can be many times the measured ones, above all on diamond, SiC and nitrides. Our DFT code often warns that a k-mesh, which is shifted off Γ, lacks the crystal's symmetry. For 107 bulk crystals with that warning, the HSE06 gaps were within 0.1 eV of VASP's. Its effect on the slabs is untested.", "warnings": ["Nothing tests how far the two crystals would react in time, or whether this interface could be grown. Other faces, endings or oxygen contents can give very different values."], "caution": "Some of these results are doubtful; see the notes after them.", "substrate": {"formula": "GaN", "space_group": "F-43m", "lattice_lengths_A": [4.497, 4.497, 4.497], "face": "(110)", "cells_in_the_ending": 1, "outer_planes_before_relaxing": "GaN, GaN at 1.6 Å", "on_the_relaxed_bare_face": "each element's outermost atom lies at a depth of 0.0 Å for N and 0.2 Å for Ga", "hse06_gap_eV": 3.0, "r2scan_rvv10_gap_without_spin_orbit_coupling_eV": 2.14, "spin_orbit_coupling_included": true, "bare_ionisation_energy_eV": 6.66, "bare_electron_affinity_eV": 3.66}, "film": {"formula": "TaO2", "space_group": "P4_2/mnm", "lattice_lengths_A": [4.948, 4.948, 2.853], "face": "(100)", "cells_in_the_ending": 1, "outer_planes_before_relaxing": "O, Ta at 1.1 Å, O at 2.1 Å, O at 2.5 Å", "on_the_relaxed_bare_face": "each element's outermost atom lies at a depth of 0.0 Å for O and 1.4 Å for Ta", "note": "The lattice lengths are the unstrained crystal's, and the bare levels the strained film's.", "bare_work_function_eV": 5.07}, "fit": "6 cells of TaO₂(100) on 6 of GaN(110), with [001] along [1-1-2], in 85.8 Å² and 234 atoms; the film is strained by +4.9% and −3.5% in the plane and −1.8% along its normal", "values": {"electron_barrier_eV": 0.37, "hole_barrier_eV": 2.63, "work_of_separation_J_per_m2": 1.55, "shortest_distance_across_A": 1.88, "interface_dipole_eV": 1.04}, "standard_errors": {"electron_barrier_eV": 0.2, "hole_barrier_eV": 0.2, "interface_dipole_eV": 0.2}, "definitions": {"electron_barrier_eV": "The substrate's conduction edge less the Fermi level.", "hole_barrier_eV": "The Fermi level less the substrate's valence edge.", "work_of_separation_J_per_m2": "The energy to part the interface into two relaxed slabs, with the film still strained.", "shortest_distance_across_A": "The shortest distance between an atom of the substrate and one of the film.", "interface_dipole_eV": "How far joining raises the film's levels against the substrate's, from where a common vacuum level puts them.", "standard_errors": "Rough allowances for tied endings, a field in a slab, charge in r²SCAN's bands or a semimetal's gap on the k-mesh. They aren't statistical, and leave out the method's own error."}, "search": ["the learned potential PET-MAD, with D3's dispersion, relaxed 32 placings, and has a work of separation of 1.30 J/m² for this one", "GaN ends, before relaxing and in one cell of its face, in GaN, GaN at 1.6 Å", "TaO₂ ends, before relaxing and in one cell of its face, in O, Ta at 1.1 Å, O at 2.1 Å, O at 2.5 Å"], "other_endings": [], "bonding": "shortest distance across 1.88 Å (O–Ga, the film's atom first); contacts within 1.17 times their covalent radii and 0.7 Å of both atoms' shortest: O–Ga 7.0 per nm² at 1.88–1.90 Å, Ta–N 5.8 per nm² at 2.01–2.48 Å", "structure": {"cell_A": [[3.18, 4.497, 0.0], [-12.718, 8.993, 0.0], [0.0, 0.0, 44.8]], "symbols": "Ga N Ga N Ga N Ga N Ga N Ga N Ga N Ga N Ga N Ga N Ga N Ga N Ga N Ga N Ga N Ga N Ga N Ga N Ga N Ga N Ga N Ga N Ga N Ga N Ga N Ga N Ga N Ga N Ga N Ga N Ga N Ga N Ga N Ga N Ga N Ga N Ga N Ga N Ga N Ga N Ga N Ga N Ga N Ga N Ga N Ga N Ga N Ga N Ga N Ga N Ga N Ga N Ga N Ga N Ga N Ga N Ga N Ga N Ga N Ga N Ga N Ga N Ga N Ga N Ga N Ga N Ga N Ga N Ga N Ga N Ga N Ga N O Ta O O Ta O O Ta O O Ta O O Ta O O Ta O O Ta O O Ta O O Ta O O Ta O O Ta O O Ta O O Ta O O Ta O O Ta O O Ta O O Ta O O Ta O O Ta O O Ta O O Ta O O Ta O O Ta O O Ta O O Ta O O Ta O O Ta O O Ta O O Ta O O Ta O", "substrate_atoms": 144, "positions_from_the_learned_potential_A": [[-7.95, 11.46, 7.33], [-9.54, 7.86, 7.1], [-9.54, 9.01, 8.66], [-7.95, 10.11, 8.7], [-7.95, 11.25, 10.31], [-9.54, 12.38, 10.28], [-9.54, 8.99, 11.88], [-7.95, 10.12, 11.88], [-7.95, 11.24, 13.47], [-9.54, 12.37, 13.47], [-6.36, 8.99, 15.06], [-7.95, 10.12, 15.06], [-7.95, 11.24, 16.64], [-9.54, 7.87, 16.64], [-9.54, 8.99, 18.23], [-7.95, 10.12, 18.23], [-7.95, 11.25, 19.82], [-9.53, 12.38, 19.83], [-9.52, 9.03, 21.33], [-7.95, 10.16, 21.44], [-7.93, 11.32, 23.04], [-9.51, 12.46, 23.01], [-9.44, 9.11, 24.25], [-7.91, 10.23, 24.68], [-4.77, 6.96, 7.33], [-3.18, 7.86, 7.1], [-6.36, 4.51, 8.66], [-4.77, 5.61, 8.7], [-4.77, 6.75, 10.31], [-6.36, 7.88, 10.28], [-6.36, 4.5, 11.88], [-4.77, 5.62, 11.88], [-4.77, 6.74, 13.47], [-6.36, 7.87, 13.47], [-3.18, 4.5, 15.06], [-4.77, 5.62, 15.06], [-4.77, 6.74, 16.64], [-3.18, 7.87, 16.64], [-6.36, 4.5, 18.23], [-4.77, 5.62, 18.23], [-4.79, 6.73, 19.82], [-6.36, 7.88, 19.84], [-3.21, 8.97, 21.3], [-4.81, 5.58, 21.43], [-4.87, 6.7, 23.03], [-6.34, 7.96, 23.02], [-3.27, 8.96, 24.16], [-4.94, 5.55, 24.64], [-7.95, 6.96, 7.33], [-6.36, 7.86, 7.1], [-6.36, 9.01, 8.66], [-4.77, 10.11, 8.7], [-7.95, 6.75, 10.31], [-9.54, 7.88, 10.28], [-6.36, 8.99, 11.88], [-7.95, 5.62, 11.88], [-7.95, 6.74, 13.47], [-9.54, 7.87, 13.47], [-3.18, 8.99, 15.06], [-4.77, 10.12, 15.06], [-7.95, 6.74, 16.64], [-6.36, 7.87, 16.64], [-6.36, 8.99, 18.23], [-7.95, 5.62, 18.23], [-7.94, 6.75, 19.81], [-9.53, 7.87, 19.81], [-6.35, 9.04, 21.4], [-7.93, 5.64, 21.43], [-7.89, 6.8, 23.02], [-9.49, 7.85, 22.89], [-6.3, 9.15, 24.59], [-7.84, 5.71, 24.64], [-1.59, 6.96, 7.33], [-3.18, 3.36, 7.1], [-3.18, 4.51, 8.66], [-1.59, 5.61, 8.7], [-1.59, 6.75, 10.31], [-3.18, 7.88, 10.28], [-3.18, 4.5, 11.88], [-1.59, 5.62, 11.88], [-1.59, 6.74, 13.47], [-3.18, 7.87, 13.47], [-0.0, 4.5, 15.06], [-1.59, 5.62, 15.06], [-1.59, 6.74, 16.64], [-3.18, 3.37, 16.64], [-3.18, 4.5, 18.23], [-1.59, 5.62, 18.23], [-1.6, 6.72, 19.81], [-3.19, 7.83, 19.78], [-3.21, 4.46, 21.39], [-1.61, 5.55, 21.4], [-1.64, 6.65, 22.97], [-3.23, 7.71, 22.83], [-3.43, 4.42, 24.53], [-1.77, 5.54, 24.57], [1.59, 2.47, 7.33], [-9.54, 12.35, 7.1], [0.0, 0.02, 8.66], [-11.13, 10.11, 8.7], [1.59, 2.26, 10.31], [0.0, 3.38, 10.28], [0.0, 0.0, 11.88], [-11.13, 10.12, 11.88], [1.59, 2.25, 13.47], [0.0, 3.37, 13.47], [-9.54, 8.99, 15.06], [-11.13, 10.12, 15.06], [1.59, 2.25, 16.64], [-9.54, 12.37, 16.64], [0.0, 0.0, 18.23], [-11.13, 10.12, 18.23], [-11.12, 11.25, 19.81], [0.0, 3.36, 19.82], [0.02, 0.04, 21.39], [-11.1, 10.16, 21.43], [-11.05, 11.28, 23.04], [0.01, 3.34, 22.99], [0.1, 0.2, 24.51], [-10.97, 10.19, 24.66], [-1.59, 2.47, 7.33], [0.0, 3.36, 7.1], [0.0, 4.51, 8.66], [1.59, 5.61, 8.7], [-1.59, 2.26, 10.31], [-3.18, 3.38, 10.28], [-0.0, 4.5, 11.88], [-1.59, 1.12, 11.88], [-1.59, 2.25, 13.47], [-3.18, 3.37, 13.47], [3.18, 4.5, 15.06], [1.59, 5.62, 15.06], [-1.59, 2.25, 16.64], [-0.0, 3.37, 16.64], [-0.0, 4.5, 18.23], [-1.59, 1.12, 18.23], [-1.59, 2.24, 19.82], [-3.19, 3.35, 19.82], [0.01, 4.48, 21.37], [-1.6, 1.14, 21.46], [-1.61, 2.25, 23.06], [-3.25, 3.3, 22.98], [0.08, 4.5, 24.44], [-1.58, 1.16, 24.79], [-5.79, 6.66, 37.7], [-6.36, 5.38, 36.36], [-8.78, 8.78, 35.54], [-7.59, 6.24, 35.19], [-7.67, 7.99, 34.01], [-9.41, 7.53, 32.99], [-6.45, 7.12, 32.73], [-6.36, 5.37, 31.6], [-8.91, 8.88, 30.52], [-7.67, 6.25, 30.33], [-7.66, 8.02, 29.2], [-9.41, 7.46, 28.25], [-6.32, 7.03, 28.12], [-6.4, 5.84, 26.47], [-9.09, 8.44, 26.0], [-10.03, 9.66, 37.7], [-10.6, 8.38, 36.36], [-0.31, 2.78, 35.54], [-11.83, 9.24, 35.19], [0.81, 1.99, 34.01], [-0.93, 1.53, 32.99], [-10.69, 10.12, 32.73], [-10.6, 8.37, 31.6], [-0.48, 2.87, 30.47], [-11.83, 9.27, 30.34], [0.76, 1.99, 29.21], [-0.78, 1.33, 27.92], [-10.62, 10.11, 27.91], [-10.69, 8.36, 27.01], [-0.7, 3.69, 25.98], [-1.55, 3.66, 37.7], [-2.13, 2.38, 36.36], [-4.55, 5.78, 35.54], [-3.35, 3.24, 35.19], [-3.43, 4.99, 34.01], [-5.17, 4.53, 32.99], [-2.21, 4.12, 32.73], [-2.12, 2.38, 31.6], [-4.67, 5.9, 30.47], [-3.37, 3.33, 30.39], [-3.46, 4.95, 29.17], [-5.1, 4.57, 28.02], [-2.15, 4.13, 27.84], [-2.03, 2.33, 26.73], [-6.05, 7.75, 25.85], [-4.2, 8.91, 37.7], [-4.78, 7.63, 36.36], [-7.2, 11.03, 35.54], [-6.0, 8.49, 35.19], [-6.08, 10.23, 34.01], [-7.82, 9.77, 32.99], [-4.86, 9.37, 32.73], [-4.77, 7.62, 31.6], [-7.33, 11.09, 30.53], [-6.02, 8.49, 30.34], [-6.14, 10.18, 29.19], [-7.72, 9.68, 27.93], [-4.85, 9.56, 27.73], [-4.58, 7.64, 27.2], [-9.0, 12.41, 25.85], [-8.44, 11.91, 37.7], [-9.01, 10.63, 36.36], [1.28, 5.03, 35.54], [-10.24, 11.49, 35.19], [2.4, 4.24, 34.01], [0.66, 3.78, 32.99], [-9.1, 12.37, 32.73], [-9.01, 10.62, 31.6], [1.18, 5.11, 30.53], [-10.36, 11.49, 30.39], [2.45, 4.19, 29.18], [0.94, 3.59, 28.15], [-8.98, 12.07, 28.21], [-8.95, 10.55, 26.63], [-3.61, 3.03, 25.82], [0.04, 5.91, 37.7], [-0.54, 4.63, 36.36], [-2.96, 8.03, 35.54], [-1.76, 5.49, 35.19], [-1.84, 7.24, 34.01], [-3.58, 6.78, 32.99], [-0.62, 6.37, 32.73], [-0.53, 4.62, 31.6], [-3.13, 8.13, 30.43], [-1.76, 5.55, 30.29], [-1.75, 7.36, 29.19], [-3.06, 6.49, 27.73], [-0.37, 6.43, 28.06], [-1.35, 5.53, 26.52], [-3.32, 8.31, 25.94]], "relaxed_positions_A": [[-7.95, 11.46, 7.33], [-9.54, 7.86, 7.1], [-9.54, 9.01, 8.66], [-7.95, 10.11, 8.7], [-7.95, 11.25, 10.31], [-9.54, 12.38, 10.28], [-9.54, 8.99, 11.88], [-7.95, 10.12, 11.88], [-7.95, 11.24, 13.47], [-9.54, 12.37, 13.47], [-6.36, 8.99, 15.06], [-7.95, 10.12, 15.06], [-7.95, 11.24, 16.64], [-9.54, 7.87, 16.64], [-9.54, 8.99, 18.23], [-7.95, 10.12, 18.23], [-7.94, 11.26, 19.83], [-9.53, 12.38, 19.82], [-9.52, 9.03, 21.35], [-7.94, 10.16, 21.44], [-7.93, 11.32, 23.05], [-9.51, 12.45, 22.99], [-9.43, 9.11, 24.28], [-7.9, 10.23, 24.66], [-4.77, 6.96, 7.33], [-3.18, 7.86, 7.1], [-6.36, 4.51, 8.66], [-4.77, 5.61, 8.7], [-4.77, 6.75, 10.31], [-6.36, 7.88, 10.28], [-6.36, 4.5, 11.88], [-4.77, 5.62, 11.88], [-4.77, 6.74, 13.47], [-6.36, 7.87, 13.47], [-3.18, 4.5, 15.06], [-4.77, 5.62, 15.06], [-4.77, 6.74, 16.64], [-3.18, 7.87, 16.64], [-6.36, 4.5, 18.23], [-4.77, 5.62, 18.23], [-4.78, 6.73, 19.83], [-6.35, 7.88, 19.83], [-3.2, 8.96, 21.32], [-4.8, 5.58, 21.42], [-4.85, 6.7, 23.05], [-6.34, 7.95, 23.0], [-3.24, 8.97, 24.19], [-4.92, 5.56, 24.63], [-7.95, 6.96, 7.33], [-6.36, 7.86, 7.1], [-6.36, 9.01, 8.66], [-4.77, 10.11, 8.7], [-7.95, 6.75, 10.31], [-9.54, 7.88, 10.28], [-6.36, 8.99, 11.88], [-7.95, 5.62, 11.88], [-7.95, 6.74, 13.47], [-9.54, 7.87, 13.47], [-3.18, 8.99, 15.06], [-4.77, 10.12, 15.06], [-7.95, 6.74, 16.64], [-6.36, 7.87, 16.64], [-6.36, 8.99, 18.23], [-7.95, 5.62, 18.23], [-7.94, 6.75, 19.83], [-9.53, 7.87, 19.8], [-6.35, 9.03, 21.41], [-7.92, 5.64, 21.42], [-7.89, 6.79, 23.04], [-9.49, 7.86, 22.89], [-6.31, 9.15, 24.57], [-7.84, 5.68, 24.64], [-1.59, 6.96, 7.33], [-3.18, 3.36, 7.1], [-3.18, 4.51, 8.66], [-1.59, 5.61, 8.7], [-1.59, 6.75, 10.31], [-3.18, 7.88, 10.28], [-3.18, 4.5, 11.88], [-1.59, 5.62, 11.88], [-1.59, 6.74, 13.47], [-3.18, 7.87, 13.47], [0.0, 4.5, 15.06], [-1.59, 5.62, 15.06], [-1.59, 6.74, 16.64], [-3.18, 3.37, 16.64], [-3.18, 4.5, 18.23], [-1.59, 5.62, 18.23], [-1.6, 6.71, 19.83], [-3.19, 7.83, 19.78], [-3.21, 4.45, 21.41], [-1.61, 5.55, 21.4], [-1.63, 6.64, 23.01], [-3.22, 7.72, 22.84], [-3.41, 4.4, 24.55], [-1.76, 5.51, 24.59], [1.59, 2.47, 7.33], [-9.54, 12.35, 7.1], [0.0, 0.02, 8.66], [-11.13, 10.11, 8.7], [1.59, 2.26, 10.31], [0.0, 3.38, 10.28], [0.0, 0.0, 11.88], [-11.13, 10.12, 11.88], [1.59, 2.25, 13.47], [0.0, 3.37, 13.47], [-9.54, 8.99, 15.06], [-11.13, 10.12, 15.06], [1.59, 2.25, 16.64], [-9.54, 12.37, 16.64], [0.0, 0.0, 18.23], [-11.13, 10.12, 18.23], [-11.12, 11.25, 19.82], [0.0, 3.37, 19.82], [0.02, 0.04, 21.4], [-11.1, 10.16, 21.42], [-11.06, 11.28, 23.06], [0.01, 3.35, 23.0], [0.1, 0.19, 24.51], [-10.97, 10.17, 24.63], [-1.59, 2.47, 7.33], [0.0, 3.36, 7.1], [0.0, 4.51, 8.66], [1.59, 5.61, 8.7], [-1.59, 2.26, 10.31], [-3.18, 3.38, 10.28], [0.0, 4.5, 11.88], [-1.59, 1.12, 11.88], [-1.59, 2.25, 13.47], [-3.18, 3.37, 13.47], [3.18, 4.5, 15.06], [1.59, 5.62, 15.06], [-1.59, 2.25, 16.64], [0.0, 3.37, 16.64], [0.0, 4.5, 18.23], [-1.59, 1.12, 18.23], [-1.59, 2.24, 19.84], [-3.19, 3.35, 19.81], [0.01, 4.48, 21.4], [-1.59, 1.14, 21.45], [-1.6, 2.25, 23.09], [-3.24, 3.29, 22.98], [0.09, 4.49, 24.52], [-1.56, 1.14, 24.76], [-5.84, 6.63, 37.76], [-6.41, 5.35, 36.42], [-8.83, 8.75, 35.6], [-7.64, 6.21, 35.25], [-7.72, 7.96, 34.07], [-9.45, 7.5, 33.05], [-6.5, 7.09, 32.79], [-6.41, 5.34, 31.66], [-8.94, 8.84, 30.57], [-7.68, 6.2, 30.38], [-7.73, 7.99, 29.26], [-9.44, 7.4, 28.26], [-6.39, 7.02, 28.13], [-6.5, 5.82, 26.52], [-9.11, 8.39, 26.0], [-10.08, 9.63, 37.76], [-10.65, 8.35, 36.42], [-0.35, 2.75, 35.6], [-11.88, 9.21, 35.25], [0.76, 1.96, 34.07], [-0.98, 1.5, 33.05], [-10.74, 10.09, 32.79], [-10.65, 8.34, 31.66], [-0.51, 2.83, 30.52], [-11.86, 9.23, 30.36], [0.74, 1.98, 29.26], [-0.82, 1.29, 27.98], [-10.65, 10.03, 27.97], [-10.71, 8.3, 27.02], [-0.73, 3.61, 25.99], [-1.6, 3.63, 37.76], [-2.17, 2.35, 36.42], [-4.59, 5.75, 35.6], [-3.4, 3.22, 35.25], [-3.48, 4.96, 34.07], [-5.21, 4.5, 33.05], [-2.26, 4.09, 32.79], [-2.17, 2.35, 31.66], [-4.69, 5.88, 30.51], [-3.39, 3.28, 30.41], [-3.49, 4.92, 29.23], [-5.13, 4.56, 28.09], [-2.17, 4.11, 27.86], [-2.05, 2.31, 26.77], [-6.07, 7.73, 25.79], [-4.25, 8.88, 37.76], [-4.82, 7.6, 36.42], [-7.24, 11.0, 35.6], [-6.05, 8.46, 35.25], [-6.13, 10.21, 34.07], [-7.86, 9.74, 33.05], [-4.91, 9.34, 32.79], [-4.82, 7.59, 31.66], [-7.38, 11.07, 30.56], [-6.06, 8.45, 30.4], [-6.19, 10.14, 29.26], [-7.75, 9.65, 27.96], [-4.87, 9.43, 27.82], [-4.64, 7.58, 27.12], [-9.05, 12.4, 25.84], [-8.49, 11.88, 37.76], [-9.06, 10.6, 36.42], [1.24, 5.0, 35.6], [-10.29, 11.46, 35.25], [2.35, 4.21, 34.07], [0.61, 3.75, 33.05], [-9.15, 12.34, 32.79], [-9.06, 10.59, 31.66], [1.15, 5.07, 30.58], [-10.4, 11.45, 30.43], [2.37, 4.15, 29.25], [0.88, 3.56, 28.14], [-9.04, 12.06, 28.22], [-8.98, 10.55, 26.69], [-3.6, 3.0, 25.81], [-0.01, 5.88, 37.76], [-0.58, 4.6, 36.42], [-3.0, 8.0, 35.6], [-1.81, 5.46, 35.25], [-1.89, 7.21, 34.07], [-3.63, 6.75, 33.05], [-0.67, 6.34, 32.79], [-0.58, 4.6, 31.66], [-3.15, 8.08, 30.51], [-1.78, 5.5, 30.34], [-1.82, 7.33, 29.24], [-3.14, 6.47, 27.81], [-0.43, 6.44, 28.07], [-1.38, 5.48, 26.56], [-3.3, 8.31, 25.96]], "largest_force_eV_per_A": 0.061}, "notes_on_the_results": {"warnings": ["The Fermi level has reached r²SCAN's own conduction band, whose carriers hold it back, so the barriers are less sure. The edges are read just behind the relaxed atoms.", "The joined cell has rearranged, moving an atom of O in TaO₂ by 2.8 Å, and another search could end elsewhere."]}, "run_times": ["structure search with the learned potential PET-MAD and D3 (234 atoms): 677 s on 16 vCPUs (AMD EPYC).", "r²SCAN+rVV10 potentials and edges of a bulk crystal in our DFT code (2 atoms): 6 s on 16 vCPUs (AMD EPYC).", "HSE06 band edges of a bulk crystal in our DFT code (2 atoms): 4 s on 16 vCPUs (AMD EPYC).", "r²SCAN+rVV10 relaxation of a slab in our DFT code, 3 runs (90 to 234 atoms): 219 to 2,392 s each on 16 vCPUs (Intel Xeon).", "r²SCAN+rVV10 single point of a slab in our DFT code (234 atoms): 330 s on 60 vCPUs (Intel Xeon).", "r²SCAN+rVV10 single point of a slab in our DFT code, 2 runs (90 to 144 atoms): 113 to 224 s each on 16 vCPUs (Intel Xeon)."]}